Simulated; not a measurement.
{"material": "amorphous Ge₂₈Si₁₇Sb₈S₂₉.₁Te₁₇.₉", "family": "chalcogenide glasses", "design": {"Ge": 28, "As": 0, "Sb": 8, "Si": 17, "Ga": 0, "chalcogens": {"S": 62, "Te": 38}}, "nominal_atomic_percent": {"Ge": 28, "Si": 17, "Sb": 8, "S": 29.14, "Te": 17.86}, "method": "One small cell of this glass, which a learned potential quenched from the melt. r²SCAN-D3 in the DFT code relaxed the atoms without spin, in a cell whose volume the potential had set, and HSE06 was run on the result. A gap lies between a cell's highest filled and lowest empty levels at Γ. The gap without tail states leaves about four orbitals per hundred atoms out of each band. The formation energy is from the elements' crystals, with no correction. The quench is many orders of magnitude faster than any real melt's, and the glass has no hydrogen or pores, so a deposited film may be denser or lighter. This composition may crystallise or unmix when it is really melted. In tests r²SCAN-D3 lowered the potential's resting cells by 20 to 75 meV/atom, so the potential's structures are approximate.", "check_against_measurements": "None of these values has been checked against measurements.", "atoms_in_the_cell": {"Ge": 22, "S": 23, "Sb": 6, "Si": 14, "Te": 14}, "shows_crystalline_order": false, "formation_energy_ev_per_atom": -0.16, "r2scan_gap_ev": 0.651, "r2scan_gap_without_tail_states_ev": 1.513, "hse06_gap_ev": 0.969, "hse06_gap_without_tail_states_ev": 1.895, "relaxation": {"converged": true, "steps": 26, "energy_change_ev": -2.237, "largest_force_left_ev_per_angstrom": 0.045}, "structure_from_the_learned_potential": {"cubic_cell_side_angstrom": 13.381, "positions_angstrom": {"Ge": [[4.698, 7.692, 9.947], [10.925, 9.527, 6.578], [6.453, 7.293, 2.427], [11.216, 4.602, 2.774], [8.951, 8.19, 5.417], [4.606, 6.997, 12.285], [9.829, 6.16, 4.246], [3.825, 0.802, 3.065], [7.061, 9.055, 4.057], [11.003, 1.186, 6.367], [9.211, 7.525, 10.453], [12.922, 10.64, 12.514], [3.227, 9.667, 9.503], [1.896, 4.694, 10.587], [7.371, 1.921, 5.036], [8.601, 1.223, 2.962], [7.694, 5.331, 3.264], [10.02, 11.356, 10.155], [6.792, 7.314, 13.353], [7.086, 8.16, 9.222], [12.605, 4.804, 0.564], [9.697, 9.469, 11.924]], "S": [[3.509, 5.153, 2.595], [11.738, 0.979, 0.97], [0.938, 3.294, 1.089], [1.118, 0.91, 10.665], [11.746, 12.622, 11.391], [1.904, 2.211, 7.833], [13.342, 12.985, 3.731], [4.587, 3.306, 12.627], [12.773, 9.77, 5.181], [8.814, 12.422, 0.091], [11.301, 10.993, 2.17], [11.501, 4.48, 10.204], [7.181, 11.145, 3.142], [0.946, 12.309, 7.508], [0.844, 12.053, 0.442], [9.334, 1.83, 11.973], [3.799, 11.888, 2.639], [11.8, 10.224, 8.895], [11.84, 1.097, 8.511], [1.426, 10.809, 10.77], [12.779, 7.32, 11.061], [1.592, 9.051, 8.0], [0.581, 6.565, 1.22]], "Sb": [[10.45, 4.744, 6.452], [4.95, 9.613, 5.744], [4.662, 11.526, 8.148], [8.983, 3.591, 1.676], [3.412, 5.793, 8.571], [12.269, 3.19, 4.856]], "Si": [[11.3, 6.57, 9.66], [10.473, 0.212, 12.811], [13.086, 5.211, 11.468], [2.361, 2.467, 9.92], [7.64, 0.724, 12.741], [5.319, 11.61, 4.066], [2.081, 5.074, 1.029], [4.623, 2.475, 10.634], [12.672, 12.572, 1.741], [11.95, 11.426, 4.174], [0.535, 0.731, 8.591], [3.322, 5.026, 12.433], [4.05, 7.252, 2.494], [0.523, 10.672, 8.844]], "Te": [[7.32, 10.604, 8.227], [12.204, 6.858, 7.291], [5.227, 0.359, 5.488], [7.499, 6.685, 7.095], [2.818, 8.336, 4.417], [8.648, 2.008, 7.295], [3.372, 8.641, 0.469], [7.097, 9.702, 12.37], [6.067, 4.144, 4.877], [6.349, 1.416, 1.48], [8.445, 5.693, 12.164], [10.024, 12.17, 5.629], [5.905, 0.279, 10.898], [5.627, 4.079, 8.946]]}}, "structure_relaxed_by_dft": {"cubic_cell_side_angstrom": 13.381, "positions_angstrom": {"Ge": [[4.83, 7.576, 9.946], [11.018, 9.468, 6.698], [6.56, 7.113, 2.45], [11.139, 4.4, 2.855], [9.177, 8.108, 5.401], [4.868, 6.712, 12.268], [9.75, 5.924, 4.356], [3.764, 0.585, 2.537], [7.328, 8.944, 3.944], [10.834, 1.297, 6.224], [9.225, 7.509, 10.463], [13.217, 10.951, 12.536], [3.793, 9.837, 9.998], [1.897, 4.835, 10.665], [7.232, 1.778, 4.813], [8.512, 0.89, 2.84], [7.649, 5.06, 3.328], [10.455, 11.898, 9.774], [6.961, 7.291, 0.008], [7.195, 7.564, 9.057], [12.642, 4.757, 0.671], [8.954, 9.968, 10.96]], "S": [[3.405, 5.104, 2.674], [11.434, 1.159, 1.055], [0.935, 3.238, 1.109], [0.67, 1.313, 10.69], [11.64, 12.832, 11.574], [1.724, 2.408, 7.788], [13.18, 13.114, 3.821], [4.267, 2.916, 12.663], [12.602, 9.663, 4.942], [8.632, 12.452, 0.019], [11.23, 11.153, 2.084], [11.504, 4.553, 10.107], [7.331, 11.109, 3.11], [1.033, 12.473, 7.787], [0.854, 12.462, 0.641], [9.013, 1.862, 11.872], [3.853, 11.656, 2.322], [12.145, 10.231, 9.485], [11.667, 1.307, 8.366], [1.558, 11.543, 11.118], [12.728, 7.373, 11.243], [1.997, 9.363, 8.48], [0.62, 6.577, 1.016]], "Sb": [[10.525, 4.724, 6.618], [5.198, 9.534, 5.463], [5.151, 11.039, 8.035], [8.962, 3.375, 1.774], [3.39, 5.793, 8.584], [12.396, 3.204, 5.003]], "Si": [[11.374, 6.675, 9.733], [10.227, 0.379, 12.838], [12.991, 5.253, 11.516], [2.16, 2.598, 9.893], [7.386, 0.675, 12.691], [5.341, 11.505, 3.792], [2.076, 5.031, 1.023], [4.396, 2.323, 10.617], [12.554, 12.811, 1.794], [11.857, 11.446, 4.132], [0.37, 0.949, 8.602], [3.38, 4.875, 12.493], [4.158, 7.12, 2.507], [0.776, 10.913, 9.267]], "Te": [[7.771, 10.076, 8.419], [12.263, 6.974, 7.348], [4.963, 0.294, 5.099], [7.396, 6.536, 6.681], [3.073, 8.031, 4.615], [8.465, 2.046, 7.117], [3.55, 8.435, 0.41], [6.847, 9.762, 12.497], [5.805, 3.929, 4.746], [6.262, 1.582, 1.454], [9.019, 5.978, 12.555], [10.02, 12.254, 5.658], [5.653, 0.085, 10.89], [5.569, 3.952, 9.101]]}}, "run_times": ["a learned potential's quench at 0.5 K/ps in LAMMPS, 4 melts to a run, 4 runs (399 to 401 atoms): 5,595 to 5,903 s each on 4 vCPUs (AMD EPYC).", "a learned potential's quench of 6 small cells in LAMMPS (78 atoms): 210 s on 4 vCPUs (AMD EPYC).", "r²SCAN-D3 relaxation, 6 runs (78 to 80 atoms): 78 to 614 s each on 16 vCPUs (AMD EPYC, Intel Xeon).", "r²SCAN-D3 single point, 6 runs (78 to 80 atoms): 8 to 31 s each on 16 vCPUs (Intel Xeon).", "HSE06 single point, 6 runs (78 to 80 atoms): 25 to 54 s each on 16 vCPUs (Intel Xeon)."]}